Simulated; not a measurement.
{"material": "amorphous Si₇₁La₂₉ oxynitride with 28% N", "family": "silicate, aluminate and oxynitride glasses", "design": {"Al": 0, "Mg": 0, "Sr": 0, "La": 29, "Y": 0, "Sc": 0, "Ta": 0, "Ti": 0, "nitrogen": 28}, "nominal_atomic_percent": {"Si": 27.02, "La": 11.04, "O": 44.59, "N": 17.34}, "method": "One small cell of this glass, which a learned potential quenched from the melt. r²SCAN in the DFT code relaxed the atoms without spin, in a cell whose volume the potential had set, and HSE06 was run on the result. A gap lies between a cell's highest filled and lowest empty levels at Γ, so tail and defect states count. The formation energy is from the elements' crystals and O₂ and N₂ molecules, with no correction. The quench is many orders of magnitude faster than any real melt's, and the glass has no hydrogen or pores, so a deposited film may be denser or lighter. This composition may crystallise, unmix or lose nitrogen when it is really melted.", "check_against_measurements": "None of these values has been checked against measurements.", "atoms_in_the_cell": {"La": 10, "N": 14, "O": 36, "Si": 21}, "shows_crystalline_order": false, "formation_energy_ev_per_atom": -2.626, "r2scan_gap_ev": 3.4, "hse06_gap_ev": 4.396, "relaxation": {"converged": true, "steps": 7, "energy_change_ev": -0.132, "largest_force_left_ev_per_angstrom": 0.054}, "structure_from_the_learned_potential": {"cubic_cell_side_angstrom": 10.417, "positions_angstrom": {"La": [[5.678, 1.211, 0.664], [2.328, 3.242, 3.283], [7.883, 3.466, 8.719], [1.008, 5.242, 9.289], [3.795, 3.866, 7.142], [6.278, 9.144, 6.268], [2.453, 10.028, 5.172], [4.858, 7.432, 2.018], [2.309, 9.895, 9.144], [8.187, 7.482, 10.283]], "N": [[9.073, 5.839, 8.864], [6.483, 7.267, 4.637], [9.554, 9.315, 9.219], [8.929, 1.072, 4.142], [10.312, 3.689, 4.57], [4.734, 6.697, 6.839], [2.298, 7.479, 5.72], [6.844, 1.293, 6.142], [9.226, 9.928, 1.498], [1.557, 5.967, 3.281], [9.164, 6.414, 3.797], [1.569, 3.281, 0.888], [7.948, 3.797, 3.956], [4.164, 3.06, 1.328]], "O": [[0.996, 3.796, 7.305], [5.963, 7.384, 9.409], [6.508, 3.599, 0.271], [1.492, 1.863, 5.398], [8.756, 10.016, 6.593], [7.267, 7.379, 2.029], [5.459, 2.462, 3.972], [6.872, 0.432, 2.356], [0.417, 8.585, 3.363], [9.435, 2.164, 6.613], [7.849, 1.044, 9.914], [3.754, 9.165, 7.283], [0.936, 9.884, 7.24], [3.217, 8.779, 3.094], [4.635, 5.699, 0.687], [3.079, 4.073, 9.301], [5.746, 4.681, 5.288], [4.175, 1.91, 6.202], [9.773, 7.715, 6.963], [10.341, 7.348, 1.401], [5.823, 4.723, 2.644], [9.725, 2.505, 2.099], [7.28, 7.094, 7.327], [8.788, 5.263, 6.229], [8.154, 9.032, 3.88], [3.28, 1.517, 9.697], [2.626, 0.873, 2.836], [2.445, 7.226, 8.521], [4.086, 9.771, 0.887], [1.555, 9.511, 1.126], [6.041, 4.849, 8.187], [2.75, 4.691, 5.256], [4.941, 10.324, 4.811], [0.085, 1.21, 10.272], [4.108, 6.384, 4.105], [9.66, 3.664, 10.118]], "Si": [[3.012, 2.938, 0.078], [8.465, 1.054, 5.84], [5.305, 6.272, 5.217], [0.445, 2.904, 6.063], [9.074, 4.928, 4.663], [9.193, 0.202, 10.253], [2.928, 9.941, 2.034], [9.212, 2.677, 3.62], [5.404, 1.413, 5.271], [3.204, 7.592, 7.119], [0.058, 2.665, 0.648], [0.241, 6.907, 3.073], [8.82, 6.458, 7.346], [8.275, 10.371, 2.945], [0.17, 8.966, 1.79], [9.892, 9.255, 7.544], [2.508, 6.214, 4.642], [5.921, 6.443, 8.117], [5.291, 4.301, 1.114], [6.273, 3.874, 3.938], [7.765, 7.456, 3.592]]}}, "structure_relaxed_by_dft": {"cubic_cell_side_angstrom": 10.417, "positions_angstrom": {"La": [[5.667, 1.228, 0.714], [2.313, 3.234, 3.255], [7.907, 3.499, 8.76], [1.002, 5.234, 9.342], [3.754, 3.901, 7.129], [6.273, 9.148, 6.263], [2.435, 9.991, 5.168], [4.86, 7.435, 2.033], [2.352, 9.895, 9.144], [8.15, 7.46, 10.265]], "N": [[9.084, 5.826, 8.839], [6.472, 7.276, 4.602], [9.505, 9.305, 9.22], [8.941, 1.074, 4.165], [10.331, 3.699, 4.574], [4.743, 6.71, 6.807], [2.277, 7.455, 5.711], [6.852, 1.221, 6.147], [9.227, 9.941, 1.504], [1.557, 5.963, 3.246], [9.166, 6.413, 3.753], [1.555, 3.276, 0.851], [7.96, 3.795, 3.973], [4.159, 3.074, 1.316]], "O": [[0.997, 3.81, 7.311], [5.94, 7.459, 9.343], [6.505, 3.598, 0.268], [1.502, 1.861, 5.424], [8.78, 10.017, 6.602], [7.275, 7.429, 2.018], [5.503, 2.441, 3.993], [6.88, 0.423, 2.396], [0.418, 8.588, 3.348], [9.442, 2.173, 6.624], [7.804, 1.024, 9.932], [3.728, 9.158, 7.27], [0.942, 9.881, 7.274], [3.179, 8.762, 3.115], [4.682, 5.722, 0.66], [3.091, 4.09, 9.306], [5.75, 4.684, 5.273], [4.232, 1.929, 6.268], [9.798, 7.719, 6.959], [10.34, 7.342, 1.38], [5.842, 4.699, 2.638], [9.74, 2.495, 2.124], [7.309, 7.096, 7.309], [8.814, 5.278, 6.204], [8.177, 9.03, 3.897], [3.296, 1.514, 9.71], [2.578, 0.846, 2.833], [2.458, 7.199, 8.516], [4.081, 9.751, 0.911], [1.551, 9.497, 1.099], [6.041, 4.861, 8.206], [2.721, 4.666, 5.216], [4.913, 10.34, 4.84], [0.037, 1.231, 10.253], [4.101, 6.369, 4.092], [9.615, 3.716, 10.218]], "Si": [[3.011, 2.947, 0.061], [8.484, 1.052, 5.864], [5.305, 6.268, 5.192], [0.464, 2.91, 6.075], [9.091, 4.935, 4.643], [9.162, 0.201, 10.249], [2.914, 9.913, 2.041], [9.228, 2.672, 3.644], [5.409, 1.414, 5.299], [3.187, 7.574, 7.109], [0.038, 2.662, 0.66], [0.248, 6.915, 3.053], [8.84, 6.464, 7.328], [8.289, 10.37, 2.962], [0.167, 8.963, 1.774], [9.901, 9.25, 7.553], [2.496, 6.197, 4.623], [5.933, 6.456, 8.083], [5.292, 4.312, 1.107], [6.281, 3.863, 3.942], [7.766, 7.47, 3.574]]}}, "run_times": ["a learned potential's quench at 7 K/ps in LAMMPS, 4 melts to a run, 4 runs (399 to 402 atoms): 2,956 to 4,555 s each on 4 vCPUs (AMD EPYC, Intel Xeon).", "a learned potential's quench of 6 small cells in LAMMPS (79 atoms): 236 s on 4 vCPUs (AMD EPYC).", "r²SCAN relaxation, 6 runs (79 to 84 atoms): 36 to 100 s each on 16 vCPUs (AMD EPYC, Intel Xeon).", "r²SCAN single point, 6 runs (79 to 84 atoms): 7 to 16 s each on 16 vCPUs (AMD EPYC).", "HSE06 single point, 6 runs (79 to 84 atoms): 17 to 37 s each on 16 vCPUs (AMD EPYC, Intel Xeon)."]}